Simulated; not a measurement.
{"series": "Se at the Σ5 (310)[001] symmetric tilt boundary of fcc metals", "what_changes": "the host", "about": "These values are gathered from the members' own records, and the series may have further members that aren't given here. A pair of members is compared in the methods that have both. The methods disagree on it if two put it in opposite orders, each by more than any stated margin, and it's otherwise too close to tell if one is within that margin. Signs are counted likewise. A percentage is null where the mean size is within the margin. Agreement between methods doesn't show that they're right.", "quantities": [{"quantity": "segregation energy, in eV: the guest's lowest form at the boundary less its lowest in the bulk, so negative where it's bound", "methods_and_checks": [{"for": ["Ni"], "about": "In our tests on 14 cases in metals, twice the area moved the lowest segregation energy by 0.04 eV on average (6% of the mean size, and at most 0.20 eV), and the change in the work of separation by 0.05 eV on average (5% of the mean size, and at most 0.39 eV). Harder searches on other potentials found a form over 0.05 eV lower, in the bulk or at the boundary, in none of 40 random cases, and on the faces in 1 of 40. This sort missed its lab check, of segregation energies in metals. Differences between guests' enthalpies in one metal were off by 0.43 eV, or 139% of their measured size. The median of three of our higher-energy boundaries stood for a polycrystal. Ours is the lowest site's energy at 0 K, while a measurement is made hot, and averages over many sites."}, {"for": ["Cu"], "about": "r²SCAN relaxations, from a learned potential's search, with the other methods as single points on those structures, scaled to their own lattices. They're at 0 K, with one guest in a small periodic cell. In our tests on 14 cases in metals, twice the area moved the lowest segregation energy by 0.04 eV on average (6% of the mean size, and at most 0.20 eV), and the change in the work of separation by 0.05 eV on average (5% of the mean size, and at most 0.39 eV). Harder searches on other potentials found a form over 0.05 eV lower, in the bulk or at the boundary, in none of 40 random cases, and on the faces in 1 of 40. This sort missed its lab check, of segregation energies in metals. Differences between guests' enthalpies in one metal were off by 0.43 eV, or 139% of their measured size. The median of three of our higher-energy boundaries stood for a polycrystal. Ours is the lowest site's energy at 0 K, while a measurement is made hot, and averages over many sites."}], "members": [{"member": "Ni"}, {"member": "Cu", "r²SCAN": -0.92, "PBEsol": -0.81, "RPBE": -0.73}]}, {"quantity": "change in the ideal work of separation, in eV for each guest, when the boundary is parted into two free faces, with the guest in its lowest form on or just under either face", "methods_and_checks": [{"for": ["Ni"], "about": "In our tests on 14 cases in metals, twice the area moved the lowest segregation energy by 0.04 eV on average (6% of the mean size, and at most 0.20 eV), and the change in the work of separation by 0.05 eV on average (5% of the mean size, and at most 0.39 eV). Harder searches on other potentials found a form over 0.05 eV lower, in the bulk or at the boundary, in none of 40 random cases, and on the faces in 1 of 40. This sort passed its lab check, of the sign of a guest's effect on cohesion in metals. Most of those measurements are loose, and the size of the change is unchecked."}, {"for": ["Cu"], "about": "r²SCAN relaxations, from a learned potential's search, with the other methods as single points on those structures, scaled to their own lattices. They're at 0 K, with one guest in a small periodic cell. In our tests on 14 cases in metals, twice the area moved the lowest segregation energy by 0.04 eV on average (6% of the mean size, and at most 0.20 eV), and the change in the work of separation by 0.05 eV on average (5% of the mean size, and at most 0.39 eV). Harder searches on other potentials found a form over 0.05 eV lower, in the bulk or at the boundary, in none of 40 random cases, and on the faces in 1 of 40. This sort passed its lab check, of the sign of a guest's effect on cohesion in metals. Most of those measurements are loose, and the size of the change is unchecked."}], "members": [{"member": "Ni"}, {"member": "Cu", "r²SCAN": -1.97, "PBEsol": -1.82, "RPBE": -1.63}]}]}